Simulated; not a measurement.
{"formula": "Zr4Mn3Rh", "space_group": "Pmmm", "property": "magnetic ground state among collinear orders", "method": {"name": "r²SCAN", "program": "dft", "known_error": "On metals of V to Ni other than oxides and halides in our tests, it told rightly whether a magnet has a net moment or is an antiferromagnet in 82 of 96, made strong magnets' net moments 14% too large on average, and gave moments to 13 of 22 that have no magnetic order. Its competing phases and elements may have used any of our builds. Put on one zero, their energies agreed within 0.13 meV per atom in nine of ten, but about one magnetic run in fifty ended in another state."}, "notes": ["The moments are spins alone, and a site's is that within a sphere whose radius is about 0.4 of its atom's shortest bond.", "A label such as Zr1 counts that element's sites, in the structure's order.", "Moments that are too large can reverse the polarisation's sign, as they do in iron.", "In our tests r²SCAN made most magnetic metals' net moments too large, a few by over half. A weak moment can be several times too large, and even a large one may not be real.", "r²SCAN's large moments on Mn made several metals' volumes over 5% too large in our tests."], "caution": "Some of these results are doubtful; see the notes after them.", "values": {"magnetic_order": "ferrimagnetic", "kind_of_order_is_decided_in_this_method": true, "net_moment_μB_per_formula_unit": 6.88, "magnetisation_T": 0.55, "site_moments_μB": {"Zr1": -0.61, "Zr2": -0.38, "Zr3": -0.55, "Mn1": 3.43, "Mn2": 3.38, "Rh": 0.23}, "spin_polarisation_at_fermi_level_percent": -47, "list_of_orders": [{"order": "parallel spins on Mn1 and Mn2 with Zr1 and Zr3 opposed", "energy_meV_per_magnetic_atom": 0}, {"order": "spins opposed in none of the Mn1–Mn1 pairs at 3.26 Å, none of the Mn1–Mn2 pairs at 3.33 Å, none of the Mn2–Mn2 pairs at 4.71 Å and all at 4.81 Å", "energy_meV_per_magnetic_atom": 24}, {"order": "spins opposed in none of the Mn1–Mn1 pairs at 3.26 Å, half of the Mn1–Mn2 pairs at 3.33 Å, all of the Mn2–Mn2 pairs at 4.71 Å and all at 4.81 Å", "energy_meV_per_magnetic_atom": 65}, {"order": "spins opposed in all of the Mn1–Mn1 pairs at 3.26 Å, none of the Mn1–Mn2 pairs at 3.33 Å, none of the Mn2–Mn2 pairs at 4.71 Å and none at 4.81 Å", "energy_meV_per_magnetic_atom": 118}]}, "structure": {"cell": {"a": 3.259, "b": 4.701, "c": 9.527}, "sites": [["Zr", "1a", 0, 0, 0], ["Zr", "1c", 0, 0, 0.5], ["Zr", "2r", 0, 0.5, 0.2538], ["Mn", "1f", 0.5, 0.5, 0], ["Mn", "2s", 0.5, 0, 0.2474], ["Rh", "1h", 0.5, 0.5, 0.5]], "relaxed_in": "r²SCAN", "starting_structure": "a guess, made by putting other elements into a known structure and scaling its cell"}, "ground_state": {"method": "r²SCAN", "program": "dft", "energy_above_hull_meV_per_atom": 115}, "notes_on_the_results": {"notes": ["By their coarse meshes of k-points, the list's energies can be several meV off.", "The polarisation is averaged over about 0.1 eV, and is negative since it favours the minority spin.", "This is the lowest state found from 17 collinear starts. The list's distances and energies, per Mn, are from rougher runs with fewer k-points, on the structure relaxed from parallel spins. With the two compared states relaxed and with the full k-points, the best other state whose large spins aren't parallel lies 22 meV per Mn higher. The list leaves out further states, from +89 up."]}}